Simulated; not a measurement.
{"material": "Pmmn Cu₃Sn(001) on P-3m1 MgBe₂N₂(10-11)", "family": "metals on semiconductors and insulators", "design": {"substrate": "MgBe2N2", "film": "Cu3Sn", "fit": 1}, "method": "One abrupt interface between two stoichiometric slabs in vacuum, at 0 K, with the film strained to the substrate. Indices are on the axes of each space group's standard setting. Each crystal was relaxed beforehand in r²SCAN+rVV10 in VASP. The learned potential PET-MAD ranked its faces and endings, and with D3 chose the arrangement, and but for magnetic metals and some other magnets set the film's thinning and inner displacements and each slab's far face, which DFT holds as they are. r²SCAN+rVV10 in our DFT code (PAW, 480 eV, dipole correction) relaxed up to 6 Å on each side of the interface, and the same atoms of each slab alone, for up to three pairs of endings. The values are those of the pair with the highest work of separation less the cost of its two cuts, which is the potential's less what the bare slabs gain in DFT. Band edges are those of the unstrained bulk crystals in HSE06, plus any spin–orbit shift from r²SCAN in VASP, lined up by the atoms' potentials in each slab's middle, and followed to the interface along any field there.", "check_against_measurements": {"summary": "The barriers were compared with published measurements on 249 pairs, whatever face was measured and with a pair's two barriers related by its measured gap, and were 0.45 eV off for electrons and 0.53 for holes (root mean square), with the largest misses on wide gaps. Their differences between two substrates under one metal beat predicting none, though for electrons only narrowly without the gaps of over 5 eV, but those between two metals on one substrate didn't: they were 0.44 eV off against 0.38, though 70% of those measured at 0.2 eV or more had the right sign. The works were compared with those of 62 pairs, mostly from liquid drops on ceramics or glass and then raised by 28% (the median by which the solid metals' calculated surface energies exceed their liquids' measured surface tensions), and were 0.76 J/m² too high on average, most of all on nitrides, SiC and diamond, and their differences were worse than predicting none (1.04 against 0.54 J/m²). The dipole is unchecked. Where two metals' barriers were calculated to differ by 0.65 eV or more, the measured difference was typically a third of that, so a ranking of metals is the calculation's, and may not hold in real contacts. The 25 electron barriers that were calculated at 0.6 eV or less, with 1.5 eV or more for holes, were 0.5 eV too low on average. About a fifth of the library was added after this comparison: most of its magnets, ordered alloys and semimetals, every crystal of over 24 atoms, and those with Pr, Nd or a noble gas. Eleven electron barriers with those metals, seven of them Cr's, were then 0.77 eV off, or 0.43 without Cr on BN, which was 2.2 eV too low. Three more were stopped unfinished.", "properties": {"electron barrier": {"bar": "missed, with an error in a change of substrate of 0.63 eV, against a bar of 0.40 and 1.31 for predicting no change", "least_change_taken_as_resolved": "0.65 eV"}, "hole barrier": {"bar": "missed, with an error in a change of substrate of 0.80 eV, against a bar of 0.40 and 1.71 for predicting no change", "least_change_taken_as_resolved": "0.8 eV"}}, "failed": {"a barrier's change between two metals on one substrate": "an error of 0.44 eV, against a bar of 0.40 and 0.38 for predicting no change", "work of separation": "an error in a change of 1.04 J/m², against a bar of 0.45 and 0.54 for predicting no change"}}, "known_limit": "Against measurements of liquid metals on crystals with a gap, this method's works of separation did worse than predicting no change. They are those of ideal, clean faces, and can be many times the measured ones, above all on diamond, SiC and nitrides.", "warnings": ["Nothing tests how far the two crystals would react in time, or whether this interface could be grown. Other faces, endings or oxygen contents can give very different values."], "substrate": {"formula": "MgBe2N2", "space_group": "P-3m1", "lattice_lengths_A": [2.937, 2.937, 5.053], "face": "(10-11)", "cells_in_the_ending": 1, "outer_planes_before_relaxing": "Be, MgN₂ at 0.7 Å, Be at 1.3 Å, Be at 2.3 Å", "on_the_relaxed_bare_face": "each element's outermost atom lies at a depth of 0.0 Å for Be, 0.3 Å for N and 0.4 Å for Mg", "hse06_gap_eV": 5.43, "r2scan_rvv10_gap_without_spin_orbit_coupling_eV": 4.77, "spin_orbit_coupling_included": false, "bare_ionisation_energy_eV": 4.78, "bare_electron_affinity_eV": -0.65}, "film": {"formula": "Cu3Sn", "space_group": "Pmmn", "lattice_lengths_A": [4.282, 5.459, 4.757], "face": "(001)", "cells_in_the_ending": 1, "outer_planes_before_relaxing": "CuSn, Cu₂ at 0.9 Å, Cu₂ at 2.4 Å", "on_the_relaxed_bare_face": "each element's outermost atom lies at a depth of 0.0 Å for Sn and 0.5 Å for Cu", "note": "The lattice lengths are the unstrained crystal's, and the bare levels the strained film's.", "bare_work_function_eV": 4.54}, "fit": "2 cells of Cu₃Sn(001) on 3 of MgBe₂N₂(10-11), with [1-10] along [1-10-1], in 49.9 Å² and 153 atoms; the film is strained by +3.6% and +2.9% in the plane and −3.8% along its normal", "values": {"electron_barrier_eV": 3.64, "hole_barrier_eV": 1.79, "work_of_separation_J_per_m2": 0.7, "shortest_distance_across_A": 2.32, "interface_dipole_eV": 1.55}, "standard_errors": {}, "definitions": {"electron_barrier_eV": "The substrate's conduction edge less the Fermi level.", "hole_barrier_eV": "The Fermi level less the substrate's valence edge.", "work_of_separation_J_per_m2": "The energy to part the interface into two relaxed slabs, with the film still strained.", "shortest_distance_across_A": "The shortest distance between an atom of the substrate and one of the film.", "interface_dipole_eV": "How far joining raises the film's levels against the substrate's, from where a common vacuum level puts them."}, "search": ["the learned potential PET-MAD, with D3's dispersion, relaxed 32 placings, and has a work of separation of 1.03 J/m² for this one", "MgBe₂N₂ ends, before relaxing and in one cell of its face, in Be, MgN₂ at 0.7 Å, Be at 1.3 Å, Be at 2.3 Å", "Cu₃Sn ends, before relaxing and in one cell of its face, in CuSn, Cu₂ at 0.9 Å, Cu₂ at 2.4 Å"], "other_endings": [], "bonding": "shortest distance across 2.32 Å (Cu–N, the film's atom first); contacts within 1.17 times their covalent radii and 0.7 Å of both atoms' shortest: Cu–N 4.0 per nm² at 2.32–2.34 Å, Cu–Be 4.0 per nm² at 2.43 Å, Cu–Mg 6.0 per nm² at 2.99–3.06 Å, Sn–Mg 4.0 per nm² at 3.00 Å", "structure": {"cell_A": [[-4.406, -5.657, 0.0], [4.406, -5.657, 0.0], [0.0, 0.0, 43.2]], "symbols": "Be N Mg N Be Be N Mg N Be Be N Mg N Be Be N Mg N Be Be N Mg N Be Be N Mg N Be Be N Mg N Be Be N Mg N Be Be N Mg N Be Be N Mg N Be Be N Mg N Be Be N Mg N Be Be N Mg N Be Be N Mg N Be Be N Mg N Be Be N Mg N Be Be N Mg N Be Be N Mg N Be Be N Mg N Be Be N Mg N Be Be N Mg N Be Sn Cu Cu Cu Cu Cu Cu Sn Sn Cu Cu Cu Cu Cu Cu Sn Sn Cu Cu Cu Cu Cu Cu Sn Sn Cu Cu Cu Cu Cu Cu Sn Sn Cu Cu Cu Cu Cu Cu Sn Sn Cu Cu Cu Cu Cu Cu Sn", "substrate_atoms": 105, "positions_from_the_learned_potential_A": [[-1.47, -3.62, 7.26], [-0.0, -2.84, 7.56], [2.94, -6.8, 7.63], [-1.47, -5.19, 7.86], [-0.0, -4.46, 8.41], [-0.0, -2.49, 9.3], [2.94, -7.35, 9.84], [0.0, -0.06, 9.98], [-0.0, -4.08, 10.13], [-1.47, -3.28, 10.65], [2.94, -7.01, 11.57], [0.0, -0.55, 12.11], [0.0, -4.57, 12.24], [-1.47, -2.95, 12.37], [0.0, -2.14, 12.91], [-0.0, -0.21, 13.84], [0.0, -5.06, 14.38], [-1.47, -3.43, 14.51], [-0.0, -1.8, 14.64], [2.94, -6.65, 15.18], [-0.0, -4.73, 16.11], [-1.47, -3.92, 16.65], [0.0, -2.29, 16.78], [2.94, -6.32, 16.91], [-1.47, -5.51, 17.45], [-1.48, -3.58, 18.38], [0.0, -2.77, 18.88], [2.94, -6.79, 19.05], [-1.47, -5.17, 19.17], [0.0, -4.37, 19.68], [0.0, -2.42, 20.6], [2.93, -7.32, 21.15], [-1.42, -5.7, 21.4], [0.0, -4.01, 21.37], [-1.43, -3.24, 21.82], [1.47, -3.62, 7.26], [-1.47, -8.49, 7.56], [-2.94, -6.8, 7.63], [1.47, -5.19, 7.86], [2.94, -4.46, 8.41], [-1.47, -8.15, 9.3], [-2.94, -7.35, 9.84], [-1.47, -5.72, 9.98], [2.94, -4.08, 10.13], [1.47, -3.28, 10.65], [-2.94, -7.01, 11.57], [-1.47, -6.2, 12.11], [2.94, -4.57, 12.24], [1.47, -2.95, 12.37], [-1.47, -7.79, 12.91], [-1.47, -5.87, 13.84], [2.94, -5.06, 14.38], [1.47, -3.43, 14.51], [-1.47, -7.46, 14.64], [-2.94, -6.65, 15.18], [2.94, -4.73, 16.11], [1.47, -3.92, 16.65], [-1.47, -7.94, 16.78], [-2.94, -6.32, 16.91], [1.47, -5.51, 17.45], [1.48, -3.59, 18.38], [-1.47, -8.45, 18.91], [-2.94, -6.79, 19.05], [1.47, -5.17, 19.17], [2.94, -4.39, 19.72], [-1.46, -8.08, 20.62], [-2.93, -7.32, 21.15], [1.42, -5.7, 21.4], [2.93, -4.02, 21.48], [1.43, -3.24, 21.83], [-0.0, -9.28, 7.26], [1.47, -8.49, 7.56], [-0.0, -6.8, 7.63], [-0.0, -10.85, 7.86], [-2.94, -4.46, 8.41], [1.47, -8.15, 9.3], [-0.0, -7.35, 9.84], [1.47, -5.72, 9.98], [-2.94, -4.08, 10.13], [-0.0, -8.93, 10.65], [-0.0, -7.01, 11.57], [1.47, -6.2, 12.11], [-2.94, -4.57, 12.24], [-0.0, -8.6, 12.37], [1.47, -7.79, 12.91], [1.47, -5.87, 13.84], [-2.94, -5.06, 14.38], [0.0, -9.09, 14.51], [1.47, -7.46, 14.64], [0.0, -6.65, 15.18], [-2.94, -4.73, 16.11], [0.0, -9.57, 16.65], [1.47, -7.94, 16.78], [-0.0, -6.32, 16.91], [0.0, -11.16, 17.45], [-0.0, -9.25, 18.38], [1.47, -8.45, 18.9], [0.0, -6.81, 19.04], [-0.0, -10.83, 19.18], [-2.94, -4.39, 19.72], [1.46, -8.08, 20.62], [0.0, -7.33, 21.11], [0.0, -0.06, 21.55], [-2.93, -4.02, 21.48], [0.0, -8.85, 21.91], [0.02, -9.94, 35.94], [0.03, -1.46, 35.52], [-2.18, -2.88, 35.12], [2.23, -5.69, 35.12], [0.02, -2.94, 33.56], [-4.38, -5.64, 33.56], [2.22, -4.29, 32.97], [2.23, -7.12, 32.86], [0.02, -9.95, 31.29], [0.02, -1.46, 31.2], [-2.18, -2.88, 30.53], [2.23, -5.7, 30.53], [0.03, -2.87, 29.04], [0.02, -0.05, 29.04], [2.23, -4.29, 28.39], [2.23, -7.12, 28.3], [0.02, -9.93, 26.76], [0.02, -1.51, 26.62], [-2.17, -2.94, 26.04], [2.23, -5.64, 26.03], [0.03, -3.06, 24.39], [0.03, -0.04, 24.54], [2.45, -4.27, 23.76], [2.32, -7.13, 23.87], [0.02, -4.29, 35.94], [0.03, -7.12, 35.52], [2.23, -2.88, 35.12], [-2.18, -5.69, 35.12], [0.02, -8.6, 33.56], [0.02, -5.64, 33.56], [-2.18, -4.29, 32.97], [-2.18, -7.12, 32.86], [0.02, -4.29, 31.29], [0.02, -7.12, 31.2], [2.23, -2.88, 30.53], [-2.18, -5.7, 30.53], [0.03, -8.53, 29.04], [0.02, -5.71, 29.04], [-2.17, -4.29, 28.4], [-2.18, -7.12, 28.3], [0.02, -4.31, 26.74], [0.02, -7.08, 26.66], [2.22, -2.95, 26.03], [-2.19, -5.63, 26.04], [0.03, -8.45, 24.52], [0.03, -5.71, 24.42], [-2.4, -4.27, 23.79], [-2.26, -7.13, 23.88]], "relaxed_positions_A": [[-1.47, -3.62, 7.26], [-0.0, -2.84, 7.56], [2.94, -6.8, 7.63], [-1.47, -5.19, 7.86], [-0.0, -4.46, 8.41], [-0.0, -2.49, 9.3], [2.94, -7.35, 9.84], [0.0, -0.06, 9.98], [0.0, -4.08, 10.13], [-1.47, -3.28, 10.65], [2.94, -7.01, 11.57], [0.0, -0.55, 12.11], [0.0, -4.57, 12.24], [-1.47, -2.95, 12.37], [0.0, -2.14, 12.91], [0.0, -0.21, 13.84], [0.0, -5.06, 14.38], [-1.47, -3.43, 14.51], [0.0, -1.8, 14.64], [2.94, -6.65, 15.18], [0.0, -4.73, 16.11], [-1.47, -3.92, 16.65], [0.0, -2.29, 16.78], [2.94, -6.32, 16.91], [-1.47, -5.51, 17.45], [-1.48, -3.58, 18.38], [0.0, -2.76, 18.91], [2.94, -6.79, 19.05], [-1.47, -5.17, 19.19], [0.0, -4.36, 19.7], [0.0, -2.41, 20.63], [2.92, -7.31, 21.2], [-1.42, -5.69, 21.39], [0.0, -4.01, 21.39], [-1.43, -3.25, 21.83], [1.47, -3.62, 7.26], [-1.47, -8.49, 7.56], [-2.94, -6.8, 7.63], [1.47, -5.19, 7.86], [2.94, -4.46, 8.41], [-1.47, -8.15, 9.3], [-2.94, -7.35, 9.84], [-1.47, -5.72, 9.98], [2.94, -4.08, 10.13], [1.47, -3.28, 10.65], [-2.94, -7.01, 11.57], [-1.47, -6.2, 12.11], [2.94, -4.57, 12.24], [1.47, -2.95, 12.37], [-1.47, -7.79, 12.91], [-1.47, -5.87, 13.84], [2.94, -5.06, 14.38], [1.47, -3.43, 14.51], [-1.47, -7.46, 14.64], [-2.94, -6.65, 15.18], [2.94, -4.73, 16.11], [1.47, -3.92, 16.65], [-1.47, -7.94, 16.78], [-2.94, -6.32, 16.91], [1.47, -5.51, 17.45], [1.48, -3.58, 18.38], [-1.47, -8.45, 18.93], [-2.94, -6.79, 19.05], [1.47, -5.17, 19.19], [2.94, -4.39, 19.73], [-1.45, -8.07, 20.64], [-2.92, -7.31, 21.19], [1.42, -5.69, 21.39], [2.93, -4.02, 21.51], [1.44, -3.25, 21.83], [-0.0, -9.28, 7.26], [1.47, -8.49, 7.56], [-0.0, -6.8, 7.63], [-0.0, -10.85, 7.86], [-2.94, -4.46, 8.41], [1.47, -8.15, 9.3], [-0.0, -7.35, 9.84], [1.47, -5.72, 9.98], [-2.94, -4.08, 10.13], [-0.0, -8.93, 10.65], [0.0, -7.01, 11.57], [1.47, -6.2, 12.11], [-2.94, -4.57, 12.24], [0.0, -8.6, 12.37], [1.47, -7.79, 12.91], [1.47, -5.87, 13.84], [-2.94, -5.06, 14.38], [0.0, -9.09, 14.51], [1.47, -7.46, 14.64], [0.0, -6.65, 15.18], [-2.94, -4.73, 16.11], [0.0, -9.57, 16.65], [1.47, -7.94, 16.78], [0.0, -6.32, 16.91], [0.0, -11.16, 17.45], [0.0, -9.25, 18.39], [1.47, -8.45, 18.93], [0.0, -6.81, 19.05], [0.0, -10.83, 19.2], [-2.94, -4.39, 19.73], [1.45, -8.07, 20.64], [0.0, -7.33, 21.14], [0.0, -0.05, 21.55], [-2.93, -4.02, 21.51], [0.0, -8.85, 21.91], [0.02, -9.95, 36.03], [0.02, -1.47, 35.62], [-2.18, -2.89, 35.22], [2.22, -5.7, 35.22], [0.02, -2.94, 33.66], [-4.39, -5.64, 33.66], [2.22, -4.29, 33.07], [2.22, -7.12, 32.96], [0.02, -9.95, 31.39], [0.02, -1.46, 31.29], [-2.18, -2.89, 30.62], [2.22, -5.7, 30.62], [0.02, -2.87, 29.13], [0.02, -0.06, 29.13], [2.21, -4.29, 28.49], [2.23, -7.12, 28.37], [0.02, -9.92, 26.81], [0.02, -1.49, 26.69], [-2.17, -2.94, 26.03], [2.23, -5.62, 26.05], [0.02, -3.06, 24.47], [0.01, -0.02, 24.61], [2.49, -4.25, 23.78], [2.34, -7.11, 23.87], [0.02, -4.29, 36.03], [0.02, -7.12, 35.62], [2.22, -2.89, 35.22], [-2.18, -5.7, 35.22], [0.02, -8.6, 33.66], [0.02, -5.64, 33.66], [-2.19, -4.29, 33.07], [-2.18, -7.12, 32.96], [0.02, -4.29, 31.39], [0.02, -7.12, 31.29], [2.22, -2.89, 30.62], [-2.18, -5.7, 30.62], [0.02, -8.53, 29.13], [0.02, -5.71, 29.13], [-2.17, -4.29, 28.49], [-2.19, -7.13, 28.37], [0.02, -4.31, 26.81], [0.02, -7.08, 26.73], [2.2, -2.95, 26.03], [-2.19, -5.62, 26.05], [0.02, -8.41, 24.58], [0.02, -5.74, 24.5], [-2.46, -4.25, 23.79], [-2.3, -7.11, 23.88]], "largest_force_eV_per_A": 0.065}, "run_times": ["structure search with the learned potential PET-MAD and D3 (153 atoms): 247 s on 16 vCPUs (AMD EPYC).", "r²SCAN+rVV10 potentials and edges of a bulk crystal in our DFT code (5 atoms): 4 s on 16 vCPUs (AMD EPYC).", "HSE06 band edges of a bulk crystal in our DFT code (5 atoms): 5 s on 16 vCPUs (AMD EPYC).", "r²SCAN+rVV10 relaxation of a slab in our DFT code, 3 runs (48 to 153 atoms): 42 to 463 s each on 16 vCPUs (Intel Xeon).", "r²SCAN+rVV10 single point of a slab in our DFT code, 3 runs (48 to 153 atoms): 122 to 623 s each on 16 vCPUs (Intel Xeon)."]}